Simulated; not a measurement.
{"property": "cleavage", "host": "SiO2", "host_structure": "α-quartz", "plane": "(1 0 -1 0)", "series": ["The cleavage of α-quartz SiO2", "The cleavage of α-quartz crystals on (1 0 -1 0)"], "definition": "The work of separation is the energy to part the crystal at a cut, per unit area, and so is the sum of the two new faces' energies. The rigid one moves the two sides apart with no atom relaxed, and the traction is its slope with the opening. The rigid values are those of the cut that is given, which of those that were tried is the weakest rigidly, without spin. The relaxed ones are those of the slab's own cut, which relaxes lower, and to which any reconstruction, or start that names no cut, belongs. The lowest work also counts any wider cell that was searched. Griffith's toughness is the stress intensity at which a sharp mode-I crack on this plane releases the lowest work, by anisotropic elasticity in plane strain. It is given as a range over the directions of the crack's front. It leaves out lattice trapping and plastic flow, so a ductile metal's real toughness is far higher. The z axis is the plane's normal, so a slab's upper face is (1 0 -1 0).", "method": "r²SCAN in VASP 6.6.1 (a patched build), on 36 atoms that are 17.0 Å thick, in a cell of 4.91 × 5.41 Å, with about 12.5 Å of vacuum once they're apart. The learned potential PET-MAD ranked 21 cuts of the plane's own cell, and searched the lowest for other forms, in 184 relaxations from shakes and bursts of heat. It searched 3 doubled cells likewise, for reconstructions and stepped cuts, in 4162 more. r²SCAN then relaxed the starts that are listed, and every value and structure here is DFT's. No atom was added or removed, and a reconstruction of a longer period would be missed. Forms in which N or O pairs as in a molecule were left out, where there was any other. Proposed forms in which a layer peels off were left out, since in a metastable crystal they begin another phase. So were clean faces on which the search's heat or hard shakes had put an atom on another element's site, or sunk one metal below another, which takes diffusion. The slab's middle, with 9 of its atoms, was held as in the crystal. The rest was relaxed on 8 k-points, and the energy is on 25 k-points, with Gaussian smearing of 0.07 eV and, where its faces differ, a dipole correction. A relaxation had that only if the slab has a gap and its two vacuum levels differ by over 1 eV. The closed cell has the same points in the plane, and its cut was opened by lengthening its third vector. All values are from plane waves to 600 eV and the PAW datasets Si and O_GW_new. Stresses were corrected for the basis's Pulay stress. Moments, parallel on each face, were tried on the atoms that lose bonds, in the rigid cut and in any low slab with a gap under 0.6 eV. A magnetic state is given if it's over 4 meV lower, so where moments are just setting in, a traction can be too high by a few per cent of the peak. PBEsol and r²SCAN+rVV10 repeated the key energies, and the traction at r²SCAN's peak, as single points on its structures, strained to their own lattices, but for r²SCAN+rVV10, which is on r²SCAN's. HSE06 repeated the relaxed work on the unstrained structures and 8 k-points, with r²SCAN's change to the finer mesh added. The other functionals had the starting moments of r²SCAN's magnetic states, and tried no others. Bader's charges are from critic2. Neighbours are listed out to 1.97 Å, or to 1.22 times the nearest one's distance if that is more, and gaps are those on the k-mesh. There is no spin–orbit coupling, zero-point motion or temperature.", "known_errors": "On the cases calculated so far, the main method missed its check against published measurements, most of them taken from abstracts or at second hand: Griffith's toughness was off by 31% (0.18 MPa√m) at the median of 37 measured planes of brittle crystals, and too low in 25, and the order was right in 92% of the pairs whose measurements differ by over 30%. The plane of lowest toughness was one that is seen to cleave most readily in 36 of 47 crystals. In a sample of planes, a finer k-mesh or a thicker slab moved the work by under 1%, but by 3% where a face reconstructs deeply. Single points in a second code, our DFT code, on the same structures gave most works within 2%, and all within about 4%. With dispersion a slab still attracts its images: twice the vacuum raised such functionals' works by up to 0.013 J/m², which is 3% of a layered crystal's. A harder search of the wider cells was then added wherever a wider form competes, except in metallic elements, but such a plane may have a still lower one. The traction is that of the cut of the lowest rigid work, and on the learned potential another cut's peak is over 10% lower in 4% of planes.", "doubts": ["Some of these results are doubtful; see the notes after them."], "rigid_work_of_separation_J_per_m2": {"r2SCAN": 6.72, "PBEsol": 6.23, "r2SCAN+rVV10": 6.65}, "relaxed_work_of_separation_J_per_m2": {"r2SCAN": 3.26, "PBEsol": 2.9, "r2SCAN+rVV10": 3.47, "HSE06": 3.15}, "relaxed_work_of_separation_in_a_wider_cell_J_per_m2": {"r2SCAN": 1.882, "PBEsol": 1.58, "r2SCAN+rVV10": 2.06, "HSE06": 1.788}, "agreement_on_the_lowest_work": "The methods span 0.48 J/m², or 26% of their mean size.", "peak_traction_GPa": {"r2SCAN": 58.0, "PBEsol": 53.3, "r2SCAN+rVV10": 58.6}, "agreement_on_the_traction": "The methods span 5.3 GPa, or 9% of their mean size.", "opening_at_the_peak_r2SCAN_ang": 0.72, "Griffith_toughness_r2SCAN_MPa_sqrt_m": [0.389, 0.42], "stiffness_along_the_normal_r2SCAN_GPa": 85, "cut": {"bonds_broken_in_the_cell": "1 Si–O of 1.61 Å, 1 Si–O of 1.62 Å", "outermost_atoms": "1 Si on the upper face and 1 O on the lower", "gap_between_its_atomic_planes_ang": 0.61, "bonds_broken_per_nm2": 7.5, "rigid_work_per_broken_bond_r2SCAN_eV": 5.58}, "perfect_crystal_r2SCAN": {"space_group": "P3_121 (152)", "conventional_cell_to_which_the_indices_refer": {"a_ang": 4.915, "c_ang": 5.412, "gamma": 120.0}, "gap_eV": 6.62, "atoms": [{"element": "O", "neighbours_ang": "2 Si at 1.615", "bader_charge_e": -1.63}, {"element": "Si", "neighbours_ang": "4 O at 1.615", "bader_charge_e": 3.27}]}, "rigid_opening_r2SCAN": {"columns": ["opening_ang", "energy_J_per_m2", "traction_GPa", "gap_eV", "largest_moment_muB"], "rows": ["0 | 0.0 | 0.0 | 6.62 | –", "0.15 | 0.188 | 24.0 | 6.25 | –", "0.3 | 0.683 | 40.8 | 5.58 | –", "0.45 | 1.381 | 51.4 | 4.72 | –", "0.6 | 2.198 | 56.8 | 3.72 | –", "0.72 | 2.889 | 58.0 | 2.86 | –", "0.8 | 3.351 | 57.5 | 2.31 | –", "1.05 | 4.718 | 50.6 | 0.83 | –", "1.4 | 5.769 | 15.7 | 0.84 | 0.6", "1.9 | 6.396 | 1.82 | 0.0 | 0.62", "2.6 | 6.382 | 0.63 | 0.28 | 0.74", "3.6 | 6.415 | 0.12 | 0.03 | 0.75", "apart | 6.719 | – | 0.07 | 0.81"]}, "starts_on_the_coarser_mesh_r2SCAN": [{"start": "the rigid cut", "work_J_per_m2": 3.26, "ended": "with atoms on other sites"}, {"start": "the rigid cut", "cut": {"bonds_broken_in_the_cell": "2 Si–O of 1.61 Å, 2 Si–O of 1.62 Å", "outermost_atoms": "1 O on both faces", "shape": "the sides interlock by 1.35 Å"}, "work_J_per_m2": 5.06, "ended": "with atoms on other sites"}, {"start": "another start's end, with its atoms renumbered", "work_J_per_m2": 3.26, "ended": "as the one given"}, {"start": "the rigid cut", "cut": {"bonds_broken_in_the_cell": "4 Si–O of 1.62 Å", "outermost_atoms": "1 Si on both faces", "gap_between_its_atomic_planes_ang": 0.27}, "work_J_per_m2": 4.75}, {"start": "another start's end, with its atoms renumbered", "cut": {"bonds_broken_in_the_cell": "4 Si–O of 1.62 Å", "outermost_atoms": "1 Si on both faces", "gap_between_its_atomic_planes_ang": 0.27}, "work_J_per_m2": 5.07}, {"start": "the rigid cut", "cut": {"bonds_broken_in_the_cell": "1 Si–O of 1.61 Å, 1 Si–O of 1.62 Å", "outermost_atoms": "1 Si on the upper face and 1 O on the lower", "gap_between_its_atomic_planes_ang": 0.61}, "work_J_per_m2": 6.17}, {"start": "the potential's lowest", "work_J_per_m2": 4.67}, {"start": "the potential's lowest", "cut": {"bonds_broken_in_the_cell": "4 Si–O of 1.62 Å", "outermost_atoms": "1 Si on both faces", "gap_between_its_atomic_planes_ang": 0.27}, "work_J_per_m2": 4.75}, {"start": "a shake of the best", "work_J_per_m2": 3.26}, {"start": "the potential's lowest", "cells": 2, "work_J_per_m2": 1.88, "ended": "as the one given"}, {"start": "the potential's lowest", "cells": 2, "work_J_per_m2": 1.92}, {"start": "a shake of the best", "cells": 2, "work_J_per_m2": 1.88}], "relaxed_slab_r2SCAN": {"its_own_cut": {"bonds_broken_in_the_cell": "2 Si–O of 1.61 Å, 2 Si–O of 1.62 Å", "outermost_atoms": "1 O on both faces", "shape": "the sides interlock by 1.15 Å"}, "slab_gap_eV": 4.19, "ionisation_energy_of_the_highest_filled_level_which_may_be_a_surface_state_eV": {"upper_face": 6.54, "lower_face": 8.21}, "outermost_atoms_of_the_upper_face": [{"element": "O", "depth_ang": 0.0, "moved_outwards_ang": -2.38, "moved_sideways_ang": 1.68, "neighbours_ang": "2 Si at 1.633", "bader_charge_e": -1.62}, {"element": "O", "depth_ang": 0.04, "moved_outwards_ang": -0.06, "moved_sideways_ang": 0.48, "neighbours_ang": "2 Si at 1.620", "bader_charge_e": -1.61}, {"element": "Si", "depth_ang": 0.83, "moved_outwards_ang": 0.54, "moved_sideways_ang": 1.01, "neighbours_ang": "1 O at 1.605, 2 O at 1.627, 1 O at 1.645", "bader_charge_e": 3.25}, {"element": "Si", "depth_ang": 0.84, "moved_outwards_ang": -1.46, "moved_sideways_ang": 1.15, "neighbours_ang": "2 O at 1.623, 2 O at 1.632", "bader_charge_e": 3.25}, {"element": "O", "depth_ang": 1.16, "moved_outwards_ang": -0.64, "moved_sideways_ang": 0.6, "neighbours_ang": "1 Si at 1.626, 1 Si at 1.642", "bader_charge_e": -1.63}], "outermost_atoms_of_the_lower_face": [{"element": "O", "depth_ang": 0.0, "moved_outwards_ang": 0.29, "moved_sideways_ang": 1.35, "neighbours_ang": "1 Si at 1.512", "bader_charge_e": -1.46}, {"element": "Si", "depth_ang": 0.77, "moved_outwards_ang": 0.91, "moved_sideways_ang": 1.04, "neighbours_ang": "1 O at 1.512, 1 O at 1.611, 1 O at 1.630", "bader_charge_e": 3.08}, {"element": "O", "depth_ang": 1.23, "moved_outwards_ang": 0.96, "moved_sideways_ang": 0.96, "neighbours_ang": "1 Si at 1.611, 1 Si at 1.625", "bader_charge_e": -1.63}, {"element": "O", "depth_ang": 1.35, "moved_outwards_ang": -0.51, "moved_sideways_ang": 1.95, "neighbours_ang": "1 Si at 1.630, 1 Si at 1.640", "bader_charge_e": -1.61}, {"element": "Si", "depth_ang": 2.12, "moved_outwards_ang": -0.17, "moved_sideways_ang": 1.94, "neighbours_ang": "3 O at 1.623, 1 O at 1.640", "bader_charge_e": 3.26}], "structure": {"cell_ang": [[4.915, 0.0, 0.0], [0.0, 5.412, 0.0], [0.0, 0.0, 30.7]], "atoms_ang": ["O -4.199 -1.475 5.957", "O -1.970 -2.388 7.307", "O 2.191 -1.130 11.673", "Si 1.985 -1.202 6.732", "Si -2.369 1.634 8.079", "O -2.497 0.283 7.186", "O 1.156 -3.340 8.789", "O -1.266 -4.210 9.189", "Si 0.025 -3.562 9.906", "O -0.526 -2.193 10.585", "O 0.718 -4.467 11.040", "O 4.602 -1.171 15.912", "Si 3.647 -1.775 11.962", "Si 1.091 -0.068 12.230", "O -0.291 -0.741 12.712", "O 3.501 -3.056 12.933", "O 1.678 -4.779 13.548", "Si 2.613 -3.608 14.155", "O 1.678 -2.437 14.762", "O 3.550 -4.241 15.305", "O 6.664 -1.134 19.902", "Si 6.066 -1.804 16.149", "Si 3.608 0.000 16.418", "O 2.144 -0.633 16.655", "O 6.007 -2.975 17.262", "O 4.157 -4.790 17.806", "Si 4.923 -3.482 18.352", "O 3.837 -2.288 18.588", "O 5.620 -3.819 19.767", "O 10.706 -2.349 22.042", "Si 8.115 -1.857 20.002", "Si 5.690 -0.947 21.215", "O 4.159 -0.801 20.756", "O 7.905 -3.229 20.880", "O 6.167 -5.025 22.006", "Si 6.363 -3.632 21.205"]}}, "slab_in_the_wider_cell_r2SCAN": {"cell": "7.31 × 7.31 Å at 96°", "sort": "a reconstruction of the same cut", "slab_gap_eV": 6.23, "ionisation_energy_of_the_highest_filled_level_which_may_be_a_surface_state_eV": {"upper_face": 8.43, "lower_face": 8.53}, "outermost_atoms_of_the_upper_face": [{"element": "O", "depth_ang": 0.0, "neighbours_ang": "2 Si at 1.633", "bader_charge_e": -1.62}, {"element": "O", "depth_ang": 0.04, "neighbours_ang": "2 Si at 1.620", "bader_charge_e": -1.61}, {"element": "Si", "depth_ang": 0.83, "neighbours_ang": "1 O at 1.605, 2 O at 1.627, 1 O at 1.645", "bader_charge_e": 3.24}, {"element": "Si", "depth_ang": 0.84, "neighbours_ang": "2 O at 1.623, 2 O at 1.632", "bader_charge_e": 3.25}, {"element": "O", "depth_ang": 1.16, "neighbours_ang": "1 Si at 1.627, 1 Si at 1.642", "bader_charge_e": -1.63}], "outermost_atoms_of_the_lower_face": [{"element": "O", "depth_ang": 0.0, "neighbours_ang": "2 Si at 1.670", "bader_charge_e": -1.6}, {"element": "O", "depth_ang": 1.04, "neighbours_ang": "2 Si at 1.634", "bader_charge_e": -1.62}, {"element": "O", "depth_ang": 1.11, "neighbours_ang": "2 Si at 1.656", "bader_charge_e": -1.62}, {"element": "Si", "depth_ang": 1.14, "neighbours_ang": "1 O at 1.631, 1 O at 1.653, 2 O at 1.672", "bader_charge_e": 3.22}, {"element": "Si", "depth_ang": 1.19, "neighbours_ang": "1 O at 1.629, 1 O at 1.652, 2 O at 1.673", "bader_charge_e": 3.23}], "structure": {"cell_ang": [[4.915, -5.412, 0.0], [4.915, 5.412, 0.0], [0.0, 0.0, 30.7]], "atoms_ang": ["O -4.685 -0.870 8.402", "O -2.503 -2.304 7.306", "O 2.214 -1.172 11.699", "Si 3.923 -0.999 7.264", "Si -2.432 1.681 8.110", "O -2.696 0.404 7.119", "O 1.091 -3.187 8.739", "O -1.385 -3.893 9.295", "Si 0.028 -3.422 9.927", "O -0.408 -2.049 10.666", "O 0.731 -4.385 11.013", "O 4.602 -1.171 15.912", "Si 3.677 -1.829 11.935", "Si 1.095 -0.136 12.276", "O -0.267 -0.779 12.860", "O 3.537 -3.063 12.962", "O 1.678 -4.779 13.548", "Si 2.613 -3.608 14.155", "O 1.678 -2.437 14.762", "O 3.550 -4.241 15.305", "O 6.663 -1.141 19.901", "Si 6.066 -1.804 16.149", "Si 3.608 0.000 16.418", "O 2.144 -0.633 16.655", "O 6.007 -2.975 17.262", "O 4.158 -4.793 17.807", "Si 4.924 -3.485 18.352", "O 3.836 -2.292 18.587", "O 5.620 -3.825 19.765", "O 10.706 -2.356 22.041", "Si 8.113 -1.863 20.002", "Si 5.689 -0.954 21.214", "O 4.157 -0.809 20.756", "O 7.905 -3.236 20.879", "O 6.166 -5.032 22.004", "Si 6.363 -3.639 21.203", "O 5.092 -1.099 6.075", "O 3.123 -2.414 7.383", "O 7.166 -1.045 11.640", "Si 6.312 -1.002 7.211", "Si 2.470 1.634 8.078", "O 2.904 0.299 7.190", "O 5.882 -3.824 8.669", "O 3.455 -4.337 9.265", "Si 4.835 -3.771 9.903", "O 4.368 -2.358 10.570", "O 5.559 -4.599 11.063", "O 9.516 -1.171 15.912", "Si 8.583 -1.729 12.012", "Si 6.029 -0.018 12.184", "O 4.665 -0.756 12.606", "O 8.378 -3.058 12.903", "O 6.592 -4.779 13.548", "Si 7.527 -3.608 14.155", "O 6.592 -2.437 14.762", "O 8.464 -4.241 15.305", "O 11.577 -1.141 19.901", "Si 10.980 -1.804 16.149", "Si 8.523 0.000 16.418", "O 7.059 -0.633 16.655", "O 10.922 -2.975 17.262", "O 9.072 -4.791 17.805", "Si 9.838 -3.484 18.352", "O 8.750 -2.292 18.588", "O 10.535 -3.825 19.765", "O 15.620 -2.357 22.041", "Si 13.028 -1.864 20.002", "Si 10.604 -0.954 21.214", "O 9.072 -0.808 20.757", "O 12.820 -3.237 20.879", "O 11.080 -5.032 22.004", "Si 11.278 -3.639 21.203"]}}, "notes_on_the_results": {"doubts": ["Atoms over 2 Å below the narrow slab's faces moved by up to 1.2 Å, which in a metastable crystal may begin another phase. Part of the gain would then be the crystal's, and grow with the slab's thickness.", "The cut's two faces differ, and charge or a field can pass between them through so thin a slab. The work may then depend on its thickness. The rigid cut has no gap, as is usual for a polar cut, whose work may be much lower with a stepped cut in a larger cell than was searched.", "The wider slab's relaxation reaches its held middle, whose bonds changed by up to 1.0% and whose forces reach 0.7 eV/Å. So a thicker slab may give a lower work.", "Atoms over 2 Å below the wider slab's faces moved by up to 1.2 Å, which in a metastable crystal may begin another phase. Part of the gain would then be the crystal's, and grow with the slab's thickness."]}, "run_times": ["r²SCAN relaxation of the crystal, in VASP (9 atoms): 170 s on 32 vCPUs (AMD EPYC).", "a search of cuts and their faces on the learned potential PET-MAD (36 atoms): 875 s on 16 vCPUs (AMD EPYC).", "r²SCAN relaxation of a slab, in VASP, 14 runs (36 to 72 atoms): 339 to 18,860 s each on 32 vCPUs (AMD EPYC, Intel Xeon).", "r²SCAN relaxation of a slab, from a shake, in VASP, 2 runs (36 to 72 atoms): 1,533 to 6,078 s each on 32 vCPUs (AMD EPYC, Intel Xeon).", "r²SCAN single point of a slab, in VASP, 12 runs (36 to 72 atoms): 155 to 3,338 s each on 32 vCPUs (AMD EPYC, Intel Xeon).", "r²SCAN single point of the closed cell, in VASP, 2 runs (36 atoms): 79 to 119 s each on 32 vCPUs (AMD EPYC, Intel Xeon).", "r²SCAN single point of a partly opened cut, in VASP, 11 runs (36 atoms): 126 to 2,962 s each on 32 vCPUs (AMD EPYC, Intel Xeon).", "PBEsol relaxation of the crystal, in VASP (9 atoms): 65 s on 32 vCPUs (AMD EPYC).", "PBEsol single point of the closed cell, in VASP (36 atoms): 63 s on 32 vCPUs (AMD EPYC).", "PBEsol single point of a slab, in VASP, 4 runs (36 to 72 atoms): 187 to 1,348 s each on 32 vCPUs (AMD EPYC, Intel Xeon).", "PBEsol single point of a partly opened cut, in VASP (36 atoms): 137 s on 32 vCPUs (AMD EPYC).", "r²SCAN+rVV10 single point of the closed cell, in VASP (36 atoms): 209 s on 32 vCPUs (AMD EPYC).", "r²SCAN+rVV10 single point of a slab, in VASP, 4 runs (36 to 72 atoms): 519 to 1,304 s each on 32 vCPUs (AMD EPYC).", "r²SCAN+rVV10 single point of a partly opened cut, in VASP (36 atoms): 263 s on 32 vCPUs (AMD EPYC).", "HSE06 single point of the closed cell, in VASP (36 atoms): 855 s on 32 vCPUs (AMD EPYC).", "HSE06 single point of a slab, in VASP, 3 runs (36 to 72 atoms): 1,718 to 4,555 s each on 32 vCPUs (AMD EPYC, Intel Xeon).", "a search of faces in a wider cell on the learned potential PET-MAD, 6 runs (72 atoms): 2,736 to 10,321 s each on 16 vCPUs (AMD EPYC, Intel Xeon).", "r²SCAN phonons and stiffness of the unstrained crystal, in VASP (36 atoms): 1,230 s on 32 vCPUs (AMD EPYC)."]}